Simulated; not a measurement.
{"series": "Reactions with AlH3 in the gas: exchange of ligands, by its Al–H, at a precursor's dmap", "what_changes": "the precursor, which may be a fragment of one or the product of its earlier exchanges, and may never have been made", "about": "These values are gathered from the members' own records, and the series may have further members that aren't given here. A pair of members is compared in the methods that have both. The methods disagree on it if two put it in opposite orders, each by more than any stated margin, and it's otherwise too close to tell if one is within that margin. Signs are counted likewise. A percentage is null where the mean size is within the margin. Agreement between methods doesn't show that they're right.", "quantities": [{"quantity": "the reaction's enthalpy at 298 K, in kJ/mol", "methods_and_checks": ["Single points in def2-TZVPD in PySCF, on ωB97X-D3(BJ) structures (or in a few cases ωB97X-V's) that the learned potential OrbMol-v2 proposed, with harmonic thermal terms. Each is one reaction of free molecules in the gas, which was listed by rule, and the pair may react faster in another way. Against measurements on small molecules, ωB97M-V missed three of our five marks. Its reaction enthalpies are off by 7 kJ/mol on average (8%) in 27 cases with no transition metal, which passed, and by 20 (24%) in 14 with one, which missed. Its 16 rates of abstraction are off threefold on average, which passed. Its 12 other rates are off twentyfold, and their changes between like cases by 106%, which missed. The worst are its only two of transition metals: Ti(NMe2)4 with NH3 is ten million times too slow, for no known reason, and Fe(CO)4 with H2, which changes spin, 20,000 times too fast. Its 20 activation energies are off by 7 kJ/mol (42%), which missed. In that order CCSD(T), which lacks that Ti case, is off by 6%, 16%, elevenfold, eightfold and 21%. Four more cases have no calculated rate. Nearly all the rates are of silanes and germanes, and none is of Mo, W, Ru, Rh or Ir, nor of an exchange between centres, a silylation, an addition to an oxo or a transfer of O."], "members": [{"member": "Cu(dmap)2 + AlH3 → CuH(dmap) + AlH2(dmap) (dmap is 1-dimethylamino-2-propoxide, C5H12NO)", "note": "Its own record has doubts.", "ωB97M-V": -92.5, "PW6B95-D3(BJ)": -93.1, "PBE0-D3(BJ)": -93.5, "r²SCAN-D4": -92.1}, {"member": "Ni(dmap)2 + AlH3 → NiH(dmap) + AlH2(dmap) (dmap is 1-dimethylamino-2-propoxide, C5H12NO) (NiH(dmap) as a triplet)", "note": "Its own record has doubts.", "ωB97M-V": -64.4, "PW6B95-D3(BJ)": -64.7, "PBE0-D3(BJ)": -73.0, "r²SCAN-D4": -54.3}], "agreement": {"margin": 4.0, "all methods": {"on_each_member's_sign": {"agree": 2, "disagree": 0}, "on_each_pair's_order": {"agree": 1, "disagree": 0}}, "PW6B95-D3(BJ) against ωB97M-V": {"on_each_member's_sign": {"agree": 2, "disagree": 0}, "on_each_pair's_order": {"agree": 1, "disagree": 0}, "mean_difference": -0.45, "mean_absolute_difference_as_percent_of_the_mean_size": 0.6, "mean_absolute_difference_in_changes_between_members_as_percent_of_their_mean_size": 1.1}, "PBE0-D3(BJ) against ωB97M-V": {"on_each_member's_sign": {"agree": 2, "disagree": 0}, "on_each_pair's_order": {"agree": 1, "disagree": 0}, "mean_difference": -4.8, "mean_absolute_difference_as_percent_of_the_mean_size": 6.1, "mean_absolute_difference_in_changes_between_members_as_percent_of_their_mean_size": 27.0}, "r²SCAN-D4 against ωB97M-V": {"on_each_member's_sign": {"agree": 2, "disagree": 0}, "on_each_pair's_order": {"agree": 1, "disagree": 0}, "mean_difference": 5.25, "mean_absolute_difference_as_percent_of_the_mean_size": 6.7, "mean_absolute_difference_in_changes_between_members_as_percent_of_their_mean_size": 34.5}}}]}